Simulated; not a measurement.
{"material": "I4/m CsAgO(110) on R-3m CaCN₂(11-20)", "family": "junctions of semiconductors and insulators", "design": {"substrate": "CaCN2", "film": "CsAgO", "fit": 1}, "method": "One abrupt interface between two stoichiometric slabs in vacuum, at 0 K, with the film strained to the substrate. Indices are on the axes of each space group's standard setting. Each crystal was relaxed beforehand in r²SCAN+rVV10 in VASP. The learned potential PET-MAD ranked its faces and endings, and with D3 chose the arrangement, and but for magnetic metals and some other magnets set the film's thinning and inner displacements and each slab's far face, which DFT holds as they are. r²SCAN+rVV10 in our DFT code (PAW, 480 eV, dipole correction) relaxed up to 6 Å on each side of the interface, and the same atoms of each slab alone, for up to three pairs of endings. The values are those of the pair with the highest work of separation less the cost of its two cuts, which is the potential's less what the bare slabs gain in DFT. Band edges are those of the unstrained bulk crystals in HSE06, plus any spin–orbit shift from r²SCAN in VASP, lined up by the atoms' potentials in each slab's middle, and followed to the interface along any field there.", "check_against_measurements": {"summary": "The valence offsets were compared with published measurements on 103 pairs, whatever face was measured, and the conduction offsets on 40, many of them derived from measured gaps. They were 0.91 and 0.93 eV off (root mean square). Half of the valence offsets were within 0.38 eV, but 19 missed by over 1 eV, and the worst by 3.9 eV. Sorted afterwards, those with a face that is said to be made neutral by a partly filled plane, or with a warning of a field, did no better than predicting no change, and those with a gap of over 6 eV were about 1.2 eV off. The work and the dipole are unchecked. About a fifth of the library was added after this comparison: most of its magnets, ordered alloys and semimetals, every crystal of over 24 atoms, and those with Pr, Nd or a noble gas.", "properties": {"valence offset": {"bar": "missed, with a mean error in a change of 0.92 eV, against a bar of 0.35 and 1.76 for predicting no change", "least_change_taken_as_resolved": "0.95 eV"}, "conduction offset": {"bar": "missed, with a mean error in a change of 0.70 eV, against a bar of 0.35 and 1.42 for predicting no change", "least_change_taken_as_resolved": "0.95 eV"}}}, "known_limit": "Our DFT code often warns that a k-mesh, which is shifted off Γ, lacks the crystal's symmetry. For 107 bulk crystals with that warning, the HSE06 gaps were within 0.1 eV of VASP's. Its effect on the slabs is untested.", "warnings": ["Nothing tests how far the two crystals would react in time, or whether this interface could be grown. Other faces, endings or oxygen contents can give very different values."], "substrate": {"formula": "CaCN2", "space_group": "R-3m", "lattice_lengths_A": [3.667, 3.667, 14.834], "face": "(11-20)", "cells_in_the_ending": 1, "outer_planes_before_relaxing": "CaCN₂, CaCN₂ at 1.8 Å", "on_the_relaxed_bare_face": "each element's outermost atom lies at a depth of 0.0 Å for C, 0.0 Å for N and 0.1 Å for Ca", "hse06_gap_eV": 4.85, "r2scan_rvv10_gap_without_spin_orbit_coupling_eV": 3.92, "spin_orbit_coupling_included": false, "bare_ionisation_energy_eV": 5.18, "bare_electron_affinity_eV": 0.32}, "film": {"formula": "CsAgO", "space_group": "I4/m", "lattice_lengths_A": [10.12, 10.12, 6.149], "face": "(110)", "cells_in_the_ending": 1, "outer_planes_before_relaxing": "Cs₂AgO₂, Ag₂ at 2.2 Å", "on_the_relaxed_bare_face": "each element's outermost atom lies at a depth of 0.0 Å for Cs, 0.2 Å for Ag and 0.2 Å for O", "note": "The lattice lengths are the unstrained crystal's, and the bare levels the strained film's.", "hse06_gap_eV": 2.73, "r2scan_rvv10_gap_without_spin_orbit_coupling_eV": 1.8, "spin_orbit_coupling_included": true, "bare_ionisation_energy_eV": 3.94, "bare_electron_affinity_eV": 1.2}, "fit": "2 cells of CsAgO(110) on 3 of CaCN₂(11-20), with [001] along [1-100], in 94.2 Å² and 192 atoms; the film is strained by +3.6% and +3.3% in the plane and −1.9% along its normal", "values": {"valence_offset_eV": -0.66, "conduction_offset_eV": -2.78, "work_of_separation_J_per_m2": 0.78, "shortest_distance_across_A": 2.31, "interface_dipole_eV": -1.9, "alignment": "staggered (type II), with the lower conduction edge in CsAgO and the higher valence edge in CaCN₂"}, "standard_errors": {}, "definitions": {"valence_offset_eV": "The film's valence edge less the substrate's.", "conduction_offset_eV": "The film's conduction edge less the substrate's.", "work_of_separation_J_per_m2": "The energy to part the interface into two relaxed slabs, with the film still strained.", "shortest_distance_across_A": "The shortest distance between an atom of the substrate and one of the film.", "interface_dipole_eV": "How far joining raises the film's levels against the substrate's, from where a common vacuum level puts them."}, "search": ["the learned potential PET-MAD, with D3's dispersion, relaxed 32 placings, and has a work of separation of 0.78 J/m² for this one", "CaCN₂ ends, before relaxing and in one cell of its face, in CaCN₂, CaCN₂ at 1.8 Å", "CsAgO ends, before relaxing and in one cell of its face, in Cs₂AgO₂, Ag₂ at 2.2 Å"], "other_endings": [], "bonding": "shortest distance across 2.31 Å (O–Ca, the film's atom first); contacts within 1.17 times their covalent radii and 0.7 Å of both atoms' shortest: O–Ca 3.2 per nm² at 2.31–2.45 Å, Ag–Ca 1.1 per nm² at 2.91 Å, Cs–N 7.4 per nm² at 2.92–3.57 Å, Cs–C 4.2 per nm² at 2.97–3.56 Å", "structure": {"cell_A": [[-2.5, 5.839, 0.0], [-13.637, -5.839, 0.0], [0.0, 0.0, 50.4]], "symbols": "Ca C N N Ca C N N Ca C N N Ca C N N Ca C N N Ca C N N Ca C N N Ca C N N Ca C N N Ca C N N Ca C N N Ca C N N Ca C N N Ca C N N Ca C N N Ca C N N Ca C N N Ca C N N Ca C N N Ca C N N Ca C N N Ca C N N Ca C N N Ca C N N Ca C N N Ca C N N Ca C N N Ca C N N Ca C N N Ca C N N Cs Cs O Ag O Ag Ag O Ag O Cs Cs Cs Cs O Ag O Ag Ag O Ag O Cs Cs Cs Cs O Ag O Ag Ag O Ag O Cs Cs Cs Cs O Ag O Ag Ag O Ag O Cs Cs Cs Cs O Ag O Ag Ag O Ag O Cs Cs Cs Cs O Ag O Ag Ag O Ag O Cs Cs", "substrate_atoms": 120, "positions_from_the_learned_potential_A": [[-6.62, 2.93, 6.67], [-8.05, 0.01, 6.52], [-7.01, 0.66, 6.52], [-9.09, -0.65, 6.54], [-5.37, 0.0, 8.23], [-6.81, -2.92, 8.36], [-5.7, -2.42, 8.35], [-10.43, 2.42, 8.36], [-6.62, 2.92, 10.2], [-8.07, 0.0, 10.15], [-6.94, 0.48, 10.14], [-9.2, -0.48, 10.16], [-5.38, 0.0, 12.01], [-6.82, -2.92, 12.01], [-8.19, 3.4, 12.01], [-7.95, -3.4, 12.01], [-6.63, 2.92, 13.84], [-8.07, 0.0, 13.84], [-6.94, 0.48, 13.84], [-9.2, -0.48, 13.84], [-5.38, 0.0, 15.68], [-6.82, -2.92, 15.68], [-8.19, 3.4, 15.68], [-7.95, -3.4, 15.68], [-6.63, 2.92, 17.51], [-8.07, 0.0, 17.51], [-6.94, 0.48, 17.51], [-9.2, -0.48, 17.51], [-5.4, 0.07, 19.36], [-6.85, -2.91, 19.32], [-5.75, -2.37, 19.32], [-10.44, 2.38, 19.32], [-6.74, 3.04, 21.19], [-8.08, -0.01, 21.17], [-7.02, 0.61, 21.17], [-9.13, -0.63, 21.19], [-10.54, -0.14, 23.04], [-9.25, 2.93, 22.88], [-5.78, -2.17, 23.03], [-10.22, 2.2, 22.76], [-14.88, -2.91, 6.67], [-2.67, 0.01, 6.52], [-1.63, 0.66, 6.52], [-3.71, -0.65, 6.54], [-16.13, 0.0, 8.23], [-3.93, 2.92, 8.36], [-2.82, 3.42, 8.35], [-5.05, 2.42, 8.36], [-14.88, -2.92, 10.2], [-2.69, 0.0, 10.15], [-1.56, 0.48, 10.14], [-3.82, -0.48, 10.16], [-0.0, 0.0, 12.01], [-3.94, 2.92, 12.01], [-2.81, 3.4, 12.01], [-5.07, 2.44, 12.01], [-1.25, 2.92, 13.84], [-2.69, 0.0, 13.84], [-1.56, 0.48, 13.84], [-3.82, -0.48, 13.84], [-0.0, 0.0, 15.68], [-3.94, 2.92, 15.68], [-2.81, 3.4, 15.68], [-5.07, 2.44, 15.68], [-1.25, 2.92, 17.51], [-2.69, 0.0, 17.51], [-1.56, 0.48, 17.51], [-3.82, -0.48, 17.51], [-16.12, -0.02, 19.36], [-3.94, 2.95, 19.36], [-2.8, 3.39, 19.33], [-5.09, 2.52, 19.38], [-14.81, -2.93, 21.18], [-2.76, 0.07, 21.21], [-1.6, 0.49, 21.17], [-3.91, -0.35, 21.28], [-5.54, 0.19, 23.01], [-4.03, 2.98, 22.75], [-2.89, 3.41, 22.69], [-5.16, 2.53, 22.9], [-9.5, -2.91, 6.67], [-13.43, 0.01, 6.52], [-12.39, 0.66, 6.52], [-14.47, -0.65, 6.54], [-10.75, 0.0, 8.23], [-12.19, -2.92, 8.36], [-11.08, -2.42, 8.35], [-13.31, -3.42, 8.36], [-9.5, -2.92, 10.2], [-13.45, 0.0, 10.15], [-12.32, 0.48, 10.14], [-14.58, -0.48, 10.16], [-10.76, 0.0, 12.01], [-12.2, -2.92, 12.01], [-11.07, -2.44, 12.01], [-13.33, -3.4, 12.01], [-9.51, -2.92, 13.84], [-13.45, 0.0, 13.84], [-12.32, 0.48, 13.84], [-14.58, -0.48, 13.84], [-10.76, 0.0, 15.68], [-12.2, -2.92, 15.68], [-11.07, -2.44, 15.68], [-13.33, -3.4, 15.68], [-9.51, -2.92, 17.51], [-13.45, 0.0, 17.51], [-12.32, 0.48, 17.51], [-14.58, -0.48, 17.51], [-10.75, -0.05, 19.38], [-12.17, -2.96, 19.34], [-11.04, -2.49, 19.35], [-13.3, -3.43, 19.33], [-9.48, -3.05, 21.22], [-13.42, -0.06, 21.29], [-12.27, 0.36, 21.31], [-14.58, -0.48, 21.27], [-2.67, 5.74, 22.97], [-12.21, -3.05, 22.98], [-11.12, -2.48, 22.97], [-13.31, -3.59, 23.07], [-12.07, -1.68, 43.88], [-8.5, -3.61, 43.88], [-11.17, -4.75, 43.6], [-7.51, 0.28, 43.63], [-9.41, -0.54, 43.6], [-11.17, -4.76, 41.56], [-9.4, -0.54, 41.55], [-11.16, -4.76, 39.52], [-13.06, -5.57, 39.51], [-9.39, -0.55, 39.51], [-12.21, -1.77, 39.46], [-8.35, -3.55, 39.45], [-13.46, 1.14, 36.65], [-9.6, -0.64, 36.64], [-12.42, -1.86, 36.58], [-6.25, -2.67, 36.58], [-8.15, -3.48, 36.57], [-12.41, -1.86, 34.54], [-8.15, -3.48, 34.53], [-12.41, -1.84, 32.5], [-14.31, -2.65, 32.49], [-8.14, -3.47, 32.49], [-10.96, -4.69, 32.43], [-9.6, -0.63, 32.43], [-12.21, -1.78, 29.62], [-8.35, -3.56, 29.61], [-11.26, -4.71, 29.74], [-7.54, 0.26, 29.41], [-9.46, -0.49, 29.39], [-13.49, 0.96, 27.75], [-9.6, -0.3, 27.34], [-13.24, 0.77, 25.77], [-15.17, 0.18, 25.61], [-9.75, -0.21, 25.27], [-12.3, -1.99, 25.76], [-8.63, -3.24, 25.51], [-4.0, -1.68, 43.88], [-2.94, 2.22, 43.88], [-5.6, 1.09, 43.6], [-13.08, -5.56, 43.63], [-1.35, -0.54, 43.6], [-5.6, 1.08, 41.56], [-1.33, -0.54, 41.55], [-5.59, 1.08, 39.52], [-7.49, 0.27, 39.51], [-1.32, -0.55, 39.51], [-4.14, -1.77, 39.46], [-2.78, 2.29, 39.45], [-5.39, 1.14, 36.65], [-1.54, -0.64, 36.64], [-4.35, -1.86, 36.58], [-14.32, -2.67, 36.58], [-2.58, 2.36, 36.57], [-4.34, -1.86, 34.54], [-2.58, 2.36, 34.53], [-4.34, -1.84, 32.5], [-6.24, -2.65, 32.49], [-2.57, 2.37, 32.49], [-5.39, 1.15, 32.43], [-1.53, -0.63, 32.43], [-6.64, 4.06, 29.62], [-2.79, 2.28, 29.61], [-5.61, 1.0, 29.38], [-13.13, -5.57, 29.57], [-3.86, 5.25, 29.39], [-5.61, 0.73, 27.34], [-3.7, 5.31, 27.34], [-5.67, 0.46, 25.31], [-7.72, 0.18, 25.27], [-3.47, 5.42, 25.27], [-6.36, 3.69, 25.35], [-2.52, 2.2, 25.33]], "relaxed_positions_A": [[-6.62, 2.93, 6.67], [-8.05, 0.01, 6.52], [-7.01, 0.66, 6.52], [-9.09, -0.65, 6.54], [-5.37, 0.0, 8.23], [-6.81, -2.92, 8.36], [-5.7, -2.42, 8.35], [-10.43, 2.42, 8.36], [-6.62, 2.92, 10.2], [-8.07, 0.0, 10.15], [-6.94, 0.48, 10.14], [-9.2, -0.48, 10.16], [-5.38, 0.0, 12.01], [-6.82, -2.92, 12.01], [-8.19, 3.4, 12.01], [-7.95, -3.4, 12.01], [-6.63, 2.92, 13.84], [-8.07, 0.0, 13.84], [-6.94, 0.48, 13.84], [-9.2, -0.48, 13.84], [-5.38, 0.0, 15.68], [-6.82, -2.92, 15.68], [-8.19, 3.4, 15.68], [-7.95, -3.4, 15.68], [-6.63, 2.92, 17.51], [-8.07, 0.0, 17.51], [-6.94, 0.48, 17.51], [-9.2, -0.48, 17.51], [-5.4, 0.06, 19.34], [-6.84, -2.91, 19.32], [-5.74, -2.36, 19.32], [-10.44, 2.37, 19.31], [-6.73, 3.03, 21.17], [-8.08, -0.02, 21.16], [-7.02, 0.6, 21.15], [-9.13, -0.64, 21.17], [-10.54, -0.14, 23.03], [-9.25, 2.92, 22.85], [-5.78, -2.19, 23.0], [-10.23, 2.19, 22.72], [-14.88, -2.91, 6.67], [-2.67, 0.01, 6.52], [-1.63, 0.66, 6.52], [-3.71, -0.65, 6.54], [-16.13, 0.0, 8.23], [-3.93, 2.92, 8.36], [-2.82, 3.42, 8.35], [-5.05, 2.42, 8.36], [-14.88, -2.92, 10.2], [-2.69, 0.0, 10.15], [-1.56, 0.48, 10.14], [-3.82, -0.48, 10.16], [0.0, 0.0, 12.01], [-3.94, 2.92, 12.01], [-2.81, 3.4, 12.01], [-5.07, 2.44, 12.01], [-1.25, 2.92, 13.84], [-2.69, 0.0, 13.84], [-1.56, 0.48, 13.84], [-3.82, -0.48, 13.84], [0.0, 0.0, 15.68], [-3.94, 2.92, 15.68], [-2.81, 3.4, 15.68], [-5.07, 2.44, 15.68], [-1.25, 2.92, 17.51], [-2.69, 0.0, 17.51], [-1.56, 0.48, 17.51], [-3.82, -0.48, 17.51], [-16.13, -0.01, 19.34], [-3.94, 2.95, 19.34], [-2.8, 3.4, 19.32], [-5.09, 2.51, 19.36], [-14.81, -2.91, 21.17], [-2.76, 0.07, 21.2], [-1.61, 0.5, 21.15], [-3.9, -0.37, 21.28], [-5.55, 0.18, 23.0], [-4.02, 2.97, 22.72], [-2.88, 3.43, 22.67], [-5.14, 2.5, 22.87], [-9.5, -2.91, 6.67], [-13.43, 0.01, 6.52], [-12.39, 0.66, 6.52], [-14.47, -0.65, 6.54], [-10.75, 0.0, 8.23], [-12.19, -2.92, 8.36], [-11.08, -2.42, 8.35], [-13.31, -3.42, 8.36], [-9.5, -2.92, 10.2], [-13.45, 0.0, 10.15], [-12.32, 0.48, 10.14], [-14.58, -0.48, 10.16], [-10.76, 0.0, 12.01], [-12.2, -2.92, 12.01], [-11.07, -2.44, 12.01], [-13.33, -3.4, 12.01], [-9.51, -2.92, 13.84], [-13.45, 0.0, 13.84], [-12.32, 0.48, 13.84], [-14.58, -0.48, 13.84], [-10.76, 0.0, 15.68], [-12.2, -2.92, 15.68], [-11.07, -2.44, 15.68], [-13.33, -3.4, 15.68], [-9.51, -2.92, 17.51], [-13.45, 0.0, 17.51], [-12.32, 0.48, 17.51], [-14.58, -0.48, 17.51], [-10.75, -0.05, 19.37], [-12.17, -2.96, 19.33], [-11.04, -2.48, 19.34], [-13.31, -3.43, 19.31], [-9.49, -3.05, 21.2], [-13.42, -0.05, 21.27], [-12.27, 0.35, 21.29], [-14.58, -0.47, 21.25], [-2.68, 5.75, 22.95], [-12.21, -3.04, 22.93], [-11.12, -2.46, 22.92], [-13.32, -3.58, 23.03], [-12.07, -1.67, 43.82], [-8.51, -3.6, 43.81], [-11.17, -4.74, 43.54], [-7.51, 0.29, 43.56], [-9.41, -0.52, 43.53], [-11.17, -4.75, 41.5], [-9.4, -0.53, 41.49], [-11.16, -4.75, 39.45], [-13.06, -5.56, 39.45], [-9.39, -0.54, 39.44], [-12.21, -1.76, 39.39], [-8.35, -3.54, 39.38], [-13.46, 1.15, 36.58], [-9.61, -0.63, 36.57], [-12.42, -1.84, 36.52], [-6.25, -2.66, 36.51], [-8.15, -3.47, 36.5], [-12.41, -1.84, 34.48], [-8.15, -3.47, 34.46], [-12.41, -1.83, 32.43], [-14.31, -2.64, 32.43], [-8.14, -3.46, 32.42], [-10.96, -4.68, 32.37], [-9.6, -0.62, 32.36], [-12.21, -1.77, 29.56], [-8.36, -3.55, 29.55], [-11.28, -4.69, 29.71], [-7.55, 0.26, 29.38], [-9.47, -0.49, 29.37], [-13.49, 0.96, 27.72], [-9.6, -0.32, 27.33], [-13.21, 0.74, 25.74], [-15.15, 0.17, 25.6], [-9.75, -0.22, 25.25], [-12.3, -2.03, 25.72], [-8.61, -3.24, 25.48], [-4.0, -1.67, 43.82], [-2.94, 2.24, 43.81], [-5.61, 1.1, 43.54], [-13.08, -5.55, 43.56], [-1.35, -0.52, 43.53], [-5.6, 1.09, 41.5], [-1.33, -0.53, 41.49], [-5.6, 1.09, 39.45], [-7.5, 0.28, 39.45], [-1.32, -0.54, 39.44], [-4.14, -1.76, 39.39], [-2.78, 2.3, 39.38], [-5.39, 1.15, 36.58], [-1.54, -0.63, 36.57], [-4.35, -1.84, 36.52], [-14.32, -2.66, 36.51], [-2.58, 2.37, 36.5], [-4.34, -1.84, 34.48], [-2.58, 2.37, 34.46], [-4.35, -1.83, 32.43], [-6.25, -2.64, 32.43], [-2.57, 2.38, 32.42], [-5.39, 1.16, 32.37], [-1.53, -0.62, 32.36], [-6.64, 4.07, 29.56], [-2.79, 2.29, 29.55], [-5.62, 1.0, 29.36], [-13.14, -5.56, 29.53], [-3.87, 5.26, 29.36], [-5.62, 0.73, 27.32], [-3.69, 5.33, 27.31], [-5.66, 0.45, 25.28], [-7.72, 0.18, 25.28], [-3.47, 5.44, 25.25], [-6.34, 3.68, 25.33], [-2.56, 2.21, 25.32]], "largest_force_eV_per_A": 0.031}, "run_times": ["structure search with the learned potential PET-MAD and D3 (192 atoms): 716 s on 16 vCPUs (AMD EPYC).", "r²SCAN+rVV10 potentials and edges of a bulk crystal in our DFT code, 2 runs (4 to 12 atoms): 5 to 8 s each on 16 vCPUs (AMD EPYC).", "HSE06 band edges of a bulk crystal in our DFT code, 2 runs (4 to 12 atoms): 8 to 19 s each on 16 vCPUs (AMD EPYC, Intel Xeon).", "r²SCAN+rVV10 relaxation of a slab in our DFT code, 3 runs (72 to 192 atoms): 86 to 632 s each on 16 vCPUs (AMD EPYC, Intel Xeon).", "r²SCAN+rVV10 single point of a slab in our DFT code, 3 runs (72 to 192 atoms): 39 to 199 s each on 16 vCPUs (AMD EPYC)."]}